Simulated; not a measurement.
{"series": "The cleavage of β-gallia-type Ga2O3", "what_changes": "the plane", "about": "These values are gathered from the members' own records, and the series may have further members that aren't given here. A pair of members is compared in the methods that have both. The methods disagree on it if two put it in opposite orders, each by more than any stated margin, and it's otherwise too close to tell if one is within that margin. Signs are counted likewise. A percentage is null where the mean size is within the margin. Agreement between methods doesn't show that they're right.", "quantities": [{"quantity": "the lowest relaxed work of separation, in J/m²", "methods_and_checks": ["The work of separation is the energy to part the crystal at a cut, per unit area, and so is the sum of the two new faces' energies. The rigid one moves the two sides apart with no atom relaxed, and the traction is its slope with the opening. r²SCAN relaxed a member in VASP 6.6.1 (a patched build), and any other functional is a single point on its structures, strained to its own lattice but for HSE06 and r²SCAN+rVV10. On the cases calculated so far, the main method missed its check against published measurements, most of them taken from abstracts or at second hand: Griffith's toughness was off by 31% (0.18 MPa√m) at the median of 37 measured planes of brittle crystals, and too low in 25, and the order was right in 92% of the pairs whose measurements differ by over 30%. The plane of lowest toughness was one that is seen to cleave most readily in 36 of 47 crystals."], "members": [{"member": "(1 0 0)", "r2SCAN": 1.36, "PBEsol": 1.197, "r2SCAN+rVV10": 1.775, "HSE06": 1.077}, {"member": "(0 0 1)", "note": "The narrow slab's relaxation reaches its held middle, whose bonds changed by up to 1.4% and whose forces reach 0.6 eV/Å. So a thicker slab may give a lower work.", "r2SCAN": 2.61, "PBEsol": 2.3, "r2SCAN+rVV10": 3.11, "HSE06": 2.27}, {"member": "(-2 0 1)", "r2SCAN": 1.893, "PBEsol": 1.569, "r2SCAN+rVV10": 2.28, "HSE06": 1.685}, {"member": "(-1 1 1)", "note": "No wider cell was searched.", "r2SCAN": 3.08, "PBEsol": 2.82, "r2SCAN+rVV10": 3.51, "HSE06": 2.78}, {"member": "(1 1 1)", "note": "No wider cell was searched. One of the structures that were tried didn't converge, or ran out of time, so a lower one may have been missed.", "r2SCAN": 3.07, "PBEsol": 2.79, "r2SCAN+rVV10": 3.49, "HSE06": 2.82}, {"member": "(1 0 1)", "note": "No wider cell was searched. The clean slab's relaxation reaches its held middle, whose bonds changed by up to 2.2% and whose forces reach 0.5 eV/Å. So a thicker slab may give a lower work. Even in the plane's own cell, the clean faces are a reconstruction that the search found, and which may need heat to form. Relaxed as they were cut, their work without spin is 0.51 J/m², or 17%, higher.", "r2SCAN": 3.07, "PBEsol": 2.77, "r2SCAN+rVV10": 3.53, "HSE06": 2.75}, {"member": "(0 1 0)", "note": "No wider cell was searched. One of the structures that were tried didn't converge, or ran out of time, so a lower one may have been missed. The clean slab's relaxation reaches its held middle, whose bonds changed by up to 3.0% and whose forces reach 0.9 eV/Å. So a thicker slab may give a lower work. Even in the plane's own cell, the clean faces are a reconstruction that the search found, and which may need heat to form. Relaxed as they were cut, their work without spin is 0.36 J/m², or 11%, higher.", "r2SCAN": 3.16, "PBEsol": 2.87, "r2SCAN+rVV10": 3.63}], "agreement": {"margin": 0.03, "all methods": {"on_each_member's_sign": {"agree": 7, "disagree": 0}, "on_each_pair's_order": {"agree": 18, "disagree": 1, "too_close_to_tell": 2}}, "PBEsol against r2SCAN": {"on_each_member's_sign": {"agree": 7, "disagree": 0}, "on_each_pair's_order": {"agree": 18, "disagree": 0, "too_close_to_tell": 3}, "mean_difference": -0.275, "mean_absolute_difference_as_percent_of_the_mean_size": 10.6, "mean_absolute_difference_in_changes_between_members_as_percent_of_their_mean_size": 7.3}, "r2SCAN+rVV10 against r2SCAN": {"on_each_member's_sign": {"agree": 7, "disagree": 0}, "on_each_pair's_order": {"agree": 18, "disagree": 0, "too_close_to_tell": 3}, "mean_difference": 0.44, "mean_absolute_difference_as_percent_of_the_mean_size": 16.9, "mean_absolute_difference_in_changes_between_members_as_percent_of_their_mean_size": 5.9}, "HSE06 against r2SCAN": {"on_each_member's_sign": {"agree": 6, "disagree": 0}, "on_each_pair's_order": {"agree": 12, "disagree": 0, "too_close_to_tell": 3}, "mean_difference": -0.284, "mean_absolute_difference_as_percent_of_the_mean_size": 11.3, "mean_absolute_difference_in_changes_between_members_as_percent_of_their_mean_size": 7.0}}}, {"quantity": "the rigid work of separation, in J/m²", "methods_and_checks": ["The work of separation is the energy to part the crystal at a cut, per unit area, and so is the sum of the two new faces' energies. The rigid one moves the two sides apart with no atom relaxed, and the traction is its slope with the opening. r²SCAN relaxed a member in VASP 6.6.1 (a patched build), and any other functional is a single point on its structures, strained to its own lattice but for HSE06 and r²SCAN+rVV10. On the cases calculated so far, the main method missed its check against published measurements, most of them taken from abstracts or at second hand: Griffith's toughness was off by 31% (0.18 MPa√m) at the median of 37 measured planes of brittle crystals, and too low in 25, and the order was right in 92% of the pairs whose measurements differ by over 30%. The plane of lowest toughness was one that is seen to cleave most readily in 36 of 47 crystals."], "members": [{"member": "(1 0 0)", "r2SCAN": 1.817, "PBEsol": 1.637, "r2SCAN+rVV10": 2.23}, {"member": "(0 0 1)", "note": "The narrow slab's relaxation reaches its held middle, whose bonds changed by up to 1.4% and whose forces reach 0.6 eV/Å. So a thicker slab may give a lower work.", "r2SCAN": 4.83, "PBEsol": 4.44, "r2SCAN+rVV10": 5.27}, {"member": "(-2 0 1)", "r2SCAN": 5.09, "PBEsol": 4.62, "r2SCAN+rVV10": 5.47}, {"member": "(-1 1 1)", "note": "No wider cell was searched.", "r2SCAN": 4.3, "PBEsol": 3.97, "r2SCAN+rVV10": 4.72}, {"member": "(1 1 1)", "note": "No wider cell was searched. One of the structures that were tried didn't converge, or ran out of time, so a lower one may have been missed.", "r2SCAN": 4.09, "PBEsol": 3.78, "r2SCAN+rVV10": 4.51}, {"member": "(1 0 1)", "note": "No wider cell was searched. The clean slab's relaxation reaches its held middle, whose bonds changed by up to 2.2% and whose forces reach 0.5 eV/Å. So a thicker slab may give a lower work. Even in the plane's own cell, the clean faces are a reconstruction that the search found, and which may need heat to form. Relaxed as they were cut, their work without spin is 0.51 J/m², or 17%, higher.", "r2SCAN": 5.74, "PBEsol": 5.28, "r2SCAN+rVV10": 6.17}, {"member": "(0 1 0)", "note": "No wider cell was searched. One of the structures that were tried didn't converge, or ran out of time, so a lower one may have been missed. The clean slab's relaxation reaches its held middle, whose bonds changed by up to 3.0% and whose forces reach 0.9 eV/Å. So a thicker slab may give a lower work. Even in the plane's own cell, the clean faces are a reconstruction that the search found, and which may need heat to form. Relaxed as they were cut, their work without spin is 0.36 J/m², or 11%, higher.", "r2SCAN": 5.01, "PBEsol": 4.65, "r2SCAN+rVV10": 5.42}], "agreement": {"margin": 0.03, "all methods": {"on_each_member's_sign": {"agree": 7, "disagree": 0}, "on_each_pair's_order": {"agree": 20, "disagree": 0, "too_close_to_tell": 1}}, "PBEsol against r2SCAN": {"on_each_member's_sign": {"agree": 7, "disagree": 0}, "on_each_pair's_order": {"agree": 20, "disagree": 0, "too_close_to_tell": 1}, "mean_difference": -0.357, "mean_absolute_difference_as_percent_of_the_mean_size": 8.1, "mean_absolute_difference_in_changes_between_members_as_percent_of_their_mean_size": 8.5}, "r2SCAN+rVV10 against r2SCAN": {"on_each_member's_sign": {"agree": 7, "disagree": 0}, "on_each_pair's_order": {"agree": 21, "disagree": 0}, "mean_difference": 0.416, "mean_absolute_difference_as_percent_of_the_mean_size": 9.4, "mean_absolute_difference_in_changes_between_members_as_percent_of_their_mean_size": 1.6}}}, {"quantity": "the peak of the rigid traction, in GPa", "methods_and_checks": ["The work of separation is the energy to part the crystal at a cut, per unit area, and so is the sum of the two new faces' energies. The rigid one moves the two sides apart with no atom relaxed, and the traction is its slope with the opening. r²SCAN relaxed a member in VASP 6.6.1 (a patched build), and any other functional is a single point on its structures, strained to its own lattice but for HSE06 and r²SCAN+rVV10. On the cases calculated so far, the main method missed its check against published measurements, most of them taken from abstracts or at second hand: Griffith's toughness was off by 31% (0.18 MPa√m) at the median of 37 measured planes of brittle crystals, and too low in 25, and the order was right in 92% of the pairs whose measurements differ by over 30%. The plane of lowest toughness was one that is seen to cleave most readily in 36 of 47 crystals."], "members": [{"member": "(1 0 0)", "r2SCAN": 16.2, "PBEsol": 15.4, "r2SCAN+rVV10": 17.8}, {"member": "(0 0 1)", "note": "The narrow slab's relaxation reaches its held middle, whose bonds changed by up to 1.4% and whose forces reach 0.6 eV/Å. So a thicker slab may give a lower work.", "r2SCAN": 34.7, "PBEsol": 32.0, "r2SCAN+rVV10": 35.8}, {"member": "(-2 0 1)", "r2SCAN": 35.7, "PBEsol": 33.0, "r2SCAN+rVV10": 37.1}, {"member": "(-1 1 1)", "note": "No wider cell was searched.", "r2SCAN": 33.9, "PBEsol": 32.1, "r2SCAN+rVV10": 35.3}, {"member": "(1 1 1)", "note": "No wider cell was searched. One of the structures that were tried didn't converge, or ran out of time, so a lower one may have been missed.", "r2SCAN": 33.6, "PBEsol": 31.8, "r2SCAN+rVV10": 35.0}, {"member": "(1 0 1)", "note": "No wider cell was searched. The clean slab's relaxation reaches its held middle, whose bonds changed by up to 2.2% and whose forces reach 0.5 eV/Å. So a thicker slab may give a lower work. Even in the plane's own cell, the clean faces are a reconstruction that the search found, and which may need heat to form. Relaxed as they were cut, their work without spin is 0.51 J/m², or 17%, higher.", "r2SCAN": 44.8, "PBEsol": 42.2, "r2SCAN+rVV10": 46.4}, {"member": "(0 1 0)", "note": "No wider cell was searched. One of the structures that were tried didn't converge, or ran out of time, so a lower one may have been missed. The clean slab's relaxation reaches its held middle, whose bonds changed by up to 3.0% and whose forces reach 0.9 eV/Å. So a thicker slab may give a lower work. Even in the plane's own cell, the clean faces are a reconstruction that the search found, and which may need heat to form. Relaxed as they were cut, their work without spin is 0.36 J/m², or 11%, higher.", "r2SCAN": 39.5, "PBEsol": 37.1, "r2SCAN+rVV10": 40.8}], "agreement": {"margin": 0.3, "all methods": {"on_each_member's_sign": {"agree": 7, "disagree": 0}, "on_each_pair's_order": {"agree": 18, "disagree": 0, "too_close_to_tell": 3}}, "PBEsol against r2SCAN": {"on_each_member's_sign": {"agree": 7, "disagree": 0}, "on_each_pair's_order": {"agree": 18, "disagree": 0, "too_close_to_tell": 3}, "mean_difference": -2.11, "mean_absolute_difference_as_percent_of_the_mean_size": 6.2, "mean_absolute_difference_in_changes_between_members_as_percent_of_their_mean_size": 8.4}, "r2SCAN+rVV10 against r2SCAN": {"on_each_member's_sign": {"agree": 7, "disagree": 0}, "on_each_pair's_order": {"agree": 20, "disagree": 0, "too_close_to_tell": 1}, "mean_difference": 1.4, "mean_absolute_difference_as_percent_of_the_mean_size": 4.1, "mean_absolute_difference_in_changes_between_members_as_percent_of_their_mean_size": 2.1}}}, {"quantity": "Griffith's toughness at its least, in MPa√m", "methods_and_checks": ["The work of separation is the energy to part the crystal at a cut, per unit area, and so is the sum of the two new faces' energies. The rigid one moves the two sides apart with no atom relaxed, and the traction is its slope with the opening. r²SCAN relaxed a member in VASP 6.6.1 (a patched build), and any other functional is a single point on its structures, strained to its own lattice but for HSE06 and r²SCAN+rVV10. On the cases calculated so far, the main method missed its check against published measurements, most of them taken from abstracts or at second hand: Griffith's toughness was off by 31% (0.18 MPa√m) at the median of 37 measured planes of brittle crystals, and too low in 25, and the order was right in 92% of the pairs whose measurements differ by over 30%. The plane of lowest toughness was one that is seen to cleave most readily in 36 of 47 crystals."], "members": [{"member": "(1 0 0)", "r2SCAN": 0.53}, {"member": "(0 0 1)", "note": "The narrow slab's relaxation reaches its held middle, whose bonds changed by up to 1.4% and whose forces reach 0.6 eV/Å. So a thicker slab may give a lower work.", "r2SCAN": 0.79}, {"member": "(-2 0 1)", "r2SCAN": 0.64}, {"member": "(-1 1 1)", "note": "No wider cell was searched.", "r2SCAN": 0.83}, {"member": "(1 1 1)", "note": "No wider cell was searched. One of the structures that were tried didn't converge, or ran out of time, so a lower one may have been missed.", "r2SCAN": 0.84}, {"member": "(1 0 1)", "note": "No wider cell was searched. The clean slab's relaxation reaches its held middle, whose bonds changed by up to 2.2% and whose forces reach 0.5 eV/Å. So a thicker slab may give a lower work. Even in the plane's own cell, the clean faces are a reconstruction that the search found, and which may need heat to form. Relaxed as they were cut, their work without spin is 0.51 J/m², or 17%, higher.", "r2SCAN": 0.85}, {"member": "(0 1 0)", "note": "No wider cell was searched. One of the structures that were tried didn't converge, or ran out of time, so a lower one may have been missed. The clean slab's relaxation reaches its held middle, whose bonds changed by up to 3.0% and whose forces reach 0.9 eV/Å. So a thicker slab may give a lower work. Even in the plane's own cell, the clean faces are a reconstruction that the search found, and which may need heat to form. Relaxed as they were cut, their work without spin is 0.36 J/m², or 11%, higher.", "r2SCAN": 0.85}]}]}